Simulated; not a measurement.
{"property": "segregation of a dopant, solute or vacancy to a planar fault", "host": "SiC", "host_structure": "4H", "fault": "double Shockley stacking fault (6,2) on (0 0 0 1)", "guest": "S on a site of Si, neutral", "series": ["Guests on sites of Si at the double Shockley stacking fault (6,2) on (0 0 0 1) in 4H-SiC"], "definition": "A segregation energy is that of the cell with the guest at a site, less that with it at the reference, 14.2 Å from the fault's middle. A negative one means that the fault binds the guest. The fault's numbers are Zhdanov's, counted towards the Si face. The record is for this charge alone, which needn't be the stable one. The perfect crystal has two unlike sites, and the reference is the lower, which is cubic. Far from the fault the hexagonal one lies 0.024 eV higher in r²SCAN, and that much of such a site's energy isn't the fault's doing.", "method": "r²SCAN in VASP 6.6.1, with plane waves and PAW, in a fixed periodic cell of 288 sites, in which the faults lie 30 Å apart and the guest 10.7 Å from its images. The learned potential PET-MAD, which knows no charge, relaxed 24 starts, with the guest or its neighbours pushed off each site. r²SCAN relaxed every atom, from each ideal site, and from six pushes of the guest or a neighbour, shaken and without symmetry. It took the PAW files C, Si and S, and our own optimiser moved the atoms. Any Bader charges are critic2's, on VASP's grid, and any moments are within the PAW spheres. The plane waves had a cutoff of 500 eV, with Gaussian smearing of 0.01 eV, and energies are taken to zero width. The k-mesh was 2×2×1, shifted off Γ. Each final structure was run with and without spin, unless it had closed shells and a gap of over 0.4 eV, and the lower state kept. HSE06 and PBEsol repeated the main sites as single points on r²SCAN's structures, at 500 and 500 eV. The structures were scaled by 1.001 for PBEsol, which brings the pure host to that functional's own volume. HSE06 began from r²SCAN's spin, at the one k-point (¼, ¼, ¼) and with a coarser grid for the orbitals, and its energies add r²SCAN's change from those to its own mesh and grid. There is no spin–orbit coupling, and no vibration or temperature. Neighbours are listed out to 2.30 Å, or to 1.22 times the nearest one's distance if that is more. The clean fault's and the perfect crystal's values are from smaller cells, with their own meshes and cutoffs.", "known_errors": "No segregation energy has been checked against a measurement. Wider or longer cells moved ten guests' energies by 0.003 eV (3%) on average, and at most by 0.019. A search with about three times the starts, and harder shakes, changed one of 32 cases drawn at random by over 0.01 eV: an interstitial H, by 0.08. None of those guests had a lone pair. Any checks and tests that are quoted were made in another program, our DFT code, on like cells. On 33 cases in semiconductors, the two programs' segregation energies differed on average by 0.005 eV (2%) in r²SCAN and 0.004 (2%) in HSE06, and at most by 0.04 of 1.5 eV.", "doubts": ["Some of these results are doubtful; see the notes after them."], "agreement": "The methods agree on the sign. They span 0.076, or 61% of their mean size.", "lowest_site_near_the_fault": {"height_ang": 4.08}, "sites": [{"height_ang": -0.95, "r2SCAN": {"without_the_guest": {"stacking": "cubic", "neighbours_ang": "3 C at 1.883, 1 C at 1.888"}, "neighbours_ang": "3 C at 1.800", "move_off_the_site_ang": 0.52, "bader_charge_e": 0.1, "gap_on_a_mesh_that_misses_the_band_edges_eV": 0.99}}, {"height_ang": 1.57, "r2SCAN": {"without_the_guest": {"stacking": "cubic", "neighbours_ang": "3 C at 1.883, 1 C at 1.888"}, "neighbours_ang": "3 C at 1.801", "move_off_the_site_ang": 0.53, "bader_charge_e": 0.1, "gap_on_a_mesh_that_misses_the_band_edges_eV": 1.01}}, {"height_ang": -3.46, "r2SCAN": {"without_the_guest": {"stacking": "cubic", "neighbours_ang": "3 C at 1.883, 1 C at 1.888"}, "neighbours_ang": "3 C at 1.799", "move_off_the_site_ang": 0.53, "bader_charge_e": 0.1, "gap_on_a_mesh_that_misses_the_band_edges_eV": 0.92}}, {"height_ang": 4.08, "r2SCAN": {"without_the_guest": {"stacking": "cubic", "neighbours_ang": "4 C at 1.884"}, "neighbours_ang": "3 C at 1.802", "move_off_the_site_ang": 0.54, "bader_charge_e": 0.1, "gap_on_a_mesh_that_misses_the_band_edges_eV": 1.06}}, {"height_ang": -13.53, "r2SCAN": {"without_the_guest": {"stacking": "hexagonal", "neighbours_ang": "3 C at 1.885, 1 C at 1.892"}, "neighbours_ang": "1 C at 1.787, 2 C at 1.801", "move_off_the_site_ang": 0.61, "bader_charge_e": 0.1, "gap_on_a_mesh_that_misses_the_band_edges_eV": 1.01}}, {"height_ang": 14.15, "role": "the reference", "stands_at_eV": 0.0, "r2SCAN": {"without_the_guest": {"stacking": "cubic", "neighbours_ang": "4 C at 1.883"}, "neighbours_ang": "3 C at 1.804", "move_off_the_site_ang": 0.25, "bader_charge_e": 0.3, "gap_on_a_mesh_that_misses_the_band_edges_eV": 0.52}}], "relaxation_volume_at_the_reference_from_the_cell's_pressure_r2SCAN_ang3": 3.8, "clean_fault_r2SCAN": {"energy_mJ_per_m2": -1.0, "expansion_along_the_normal_ang": -0.014, "volume_for_each_site_ang3": 10.31}, "perfect_crystal_r2SCAN": {"space_group": "P6_3mc (186)", "unstrained_cell_to_which_the_indices_refer": {"a_ang": 3.076, "b_ang": 3.076, "c_ang": 10.071, "alpha": 90.0, "beta": 90.0, "gamma": 120.0}, "bulk_modulus_at_fixed_shape_and_sites_GPa": 228, "unstrained_gap_on_its_own_denser_mesh_eV": 2.61}, "structures_r2SCAN": {"about": "The atoms are those nearest the guest, in Å from it, with z along the fault's normal.", "cell_ang": [[9.228, -5.328, 0.0], [0.0, 10.655, 0.0], [-1.538, 0.888, 30.199]], "at_a_height_of_-0.95_ang": ["S 0.000 0.000 0.000", "C 1.554 -0.897 -0.149", "C -1.554 -0.897 -0.149", "C 0.000 1.794 -0.149", "C 0.000 0.000 2.533", "Si 1.534 -0.886 -2.048", "Si -1.535 -0.886 -2.048", "Si 0.000 1.772 -2.047", "Si 1.556 2.660 0.557", "Si 3.082 0.017 0.557", "Si -1.526 -2.678 0.557", "Si 1.526 -2.678 0.557", "Si -3.082 0.017 0.557", "Si -1.556 2.660 0.557", "C 1.549 0.894 -2.642", "C 0.000 -1.789 -2.642", "C -1.550 0.894 -2.642"], "at_the_reference": ["S 0.000 0.000 0.000", "C 1.513 -0.714 -0.674", "C -1.513 -0.715 -0.674", "C 0.000 0.138 1.801", "C 0.000 2.393 -0.862", "Si -1.545 -2.491 -0.072", "Si 1.545 -2.491 -0.072", "Si 0.001 -1.620 2.455", "Si 1.550 1.125 2.405", "Si -1.549 1.124 2.405", "Si 3.066 0.265 -0.085", "Si -3.066 0.266 -0.085", "Si 1.516 -0.633 -2.619", "Si -1.517 -0.634 -2.618", "C -0.001 0.273 -3.220", "Si 1.522 2.955 -0.131", "Si -1.521 2.954 -0.131", "Si -0.001 2.106 -2.608", "C 0.000 -3.328 -0.712", "C -1.543 -2.463 1.807", "C 1.545 -2.463 1.807"]}, "notes_on_the_results": {"doubts": ["The lowest form found isn't the same at every site, so a lower one may have been missed at some.", "The guest or a neighbour lies off its site at the reference, and some sites have another form or direction, which feels its images differently. In five such cases, our DFT code's r²SCAN energies in a cell with twice the sites differed by 0.01 to 0.04 eV (2 to 28%) at the main site, and by up to 0.09 eV at others."]}, "run_times": ["r²SCAN relaxation of the perfect crystal, in VASP (8 atoms): 614 s on 16 vCPUs (AMD EPYC).", "r²SCAN relaxation of a fault, with single points of it and of the perfect crystal, in VASP (24 atoms): 540 s on 32 vCPUs (AMD EPYC).", "a search of a guest's sites and forms on the learned potential PET-MAD (288 atoms): 213 s on 16 vCPUs (AMD EPYC).", "r²SCAN runs of the wide cell without a guest, in VASP, 2 runs (288 atoms): 920 to 5,371 s each on 32 vCPUs (AMD EPYC, Intel Xeon).", "r²SCAN relaxation and single point of a guest at one site, in VASP, 42 runs (288 atoms): 2,603 to 17,940 s each on 32 vCPUs (AMD EPYC, Intel Xeon).", "HSE06 single points on r²SCAN's structures, in VASP, 4 runs (288 atoms): 2,368 to 3,340 s each on 32 vCPUs (AMD EPYC).", "PBEsol search for the perfect crystal's volume, in VASP (8 atoms): 41 s on 16 vCPUs (AMD EPYC).", "PBEsol single points on r²SCAN's structures, in VASP, 4 runs (288 atoms): 457 to 2,348 s each on 32 vCPUs (AMD EPYC)."]}